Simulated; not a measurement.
{"formula": "LaMn4Si2", "space_group": "P4_2/mnm", "property": "plasma frequency and Fermi velocity", "method": {"name": "r²SCAN", "program": "The DFT code and BoltzTraP2 26.3.1", "known_error": "In our tests on 28 metals, its plasma frequencies missed the measured ones by 13% in the median and were mostly too high, most of all in the magnets Fe and FeSn, at 1.7 and 2.6 times the measured."}, "notes": ["BoltzTraP2 interpolated the bands from 978 irreducible k-points. The sums over the Fermi surface are at 300 K, without spin–orbit coupling. The plasma frequency is Drude's, unscreened. All electrons are taken to have one mean free path λ, which isn't calculated. Correlations that make electrons heavier are left out.", "These are the figures of the magnetic order that is given, and can change much with that order.", "The remaining notes are on the crystal's structure and ground state.", "r²SCAN can give a metal moments that are too large, or that the real one lacks, and can choose the wrong order.", "r²SCAN's large moments on Mn made several metals' volumes over 5% too large in our tests."], "structure": {"cell": {"a": 7.861, "c": 3.941}, "sites": [["La", "2a", 0, 0, 0], ["Mn", "8i", 0.1544, 0.5859, 0], ["Si", "4f", 0.2846, 0.2846, 0]], "relaxed_in": "r²SCAN", "starting_structure": "a guess, made by putting other elements into a known structure and scaling its cell"}, "values": {"plasma_frequency_eV": 2.2, "rms_fermi_velocity_1e5_m_per_s": 2.76, "resistivity_times_mean_free_path_1e-16_ohm_m2": 30.2, "lowest_plasma_frequency_eV": 2.06, "highest_plasma_frequency_eV": 2.45, "resistivity_times_mean_free_path_along_best_axis_1e-16_ohm_m2": 24.1, "resistivity_times_mean_free_path_along_worst_axis_1e-16_ohm_m2": 34.6}, "ground_state": {"method": "r²SCAN", "program": "dft", "energy_above_hull_meV_per_atom": 8, "magnetic_order": "antiferromagnetic"}, "notes_on_the_results": {"notes": ["The plasma frequency is 2.06 eV in the ab plane and 2.45 along c, with a root mean square of 2.20. On their own k-mesh, these sums have 0.42 states per eV and atom at the Fermi level.", "The resistivity times λ is 34.6 × 10⁻¹⁶ Ω m² in the ab plane and 24.1 along c, with a harmonic mean of 30.2."]}, "run_times": {"this_property": ["r²SCAN single point with band energies, 8 runs (14 atoms, 350 k-points, spin-polarised): from 28 s (bands at 320 k-points) to 72 s (bands at 489 k-points) on 16 vCPUs, summing to 6.4 min.", "BoltzTraP2, band interpolation and Boltzmann transport, 4 runs (14 atoms, 16 bands): from 5 s (63 irreducible k-points) to 11 s (978 irreducible k-points) on 4 vCPUs (AMD EPYC), summing to 27 s.", "Together these used 1.7 vCPU-hours."]}}